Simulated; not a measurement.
{"film": "amorphous InGaZnO₄", "defect": "one added O", "series": "Added O atoms in amorphous InGaZnO₄, from site to site", "method": "Plane-wave PAW DFT in our DFT code, at the one k-point (¼, ¼, ¼) and at the film's own fixed lattice. r²SCAN found the structures, with the middle of a smooth cutoff at 330 eV in the searches and then at 540 eV. HSE06, DD-PBE0 and HISS are single points at those structures, at 510 eV. DD-PBE0 has 1/ε∞ = 0.276 of exact exchange, by the film's calculated ε∞, and HISS is a double range-separated hybrid. An even number of electrons was relaxed without spin, and then tested for a lower magnetic state in r²SCAN, but in the hybrids only at a peroxide's saddles with a narrow gap. \"HSE06, relaxed\" is no single point, but has each structure converged again in HSE06. At each charge DFT relaxed starting structures about the site. Where a first round of those gave a form of the wanted sort, with an even number of electrons, a learned potential proposed more. The lowest form of that sort was taken, which needn't be the lowest in the cell. Where hops were searched, it then settled, step by step, into any lower minimum that it reaches with its charge kept, either over less than 0.2 eV or, if that minimum is no hop away, by a way no higher than its lowest hop. The film wasn't annealed about it. At −2 the added O is an oxide ion like the rest, and is taken to be the one that is left over when all O are matched to the perfect film's sites by the least movement. At 0 two O are bonded, as a peroxide. The first starts lay within about 3.5 Å of the chosen O, and were followed wherever they relaxed to. The charge −1, which has one hole within 4.2 Å of the added O, was searched from their forms. A single hole counts as trapped if two atoms have at least 0.45 of its spin in r²SCAN, by Hirshfeld's moments. r²SCAN tends to spread a hole, and to distort the film too little about it. It may find none where a hybrid would, and the hybrids' single points may bind one too weakly. That, or a missed form, would make the correlation energy U too low. So a hole was also relaxed in HSE06 directly, with the metals pushed back from one O near the defect, and the spin set there. It began from r²SCAN's lowest minimum, or from the form with no hole, and r²SCAN's starts may include its result. In \"HSE06, relaxed\", levels and comparisons between sites take the lower of the two forms, unless that hole went over 4.2 Å away. Where it's over 0.1 eV the lower, those comparisons leave out the other methods' values that involve this charge, as a film's means always do. They leave out those values in every method where HSE06's hole didn't stay at the defect, and r²SCAN's lies over 0.2 eV above one that spread or went elsewhere. A hop moves the defect by over 1.5 Å, or changes which anions are bonded to each other. It keeps its charge all the way, and in r²SCAN has a barrier back of at least 0.15 eV. Ways on which the charge leaves for a band weren't aimed at, and don't count. An oxide ion often moves by pushing on the next, so any O within 3 Å of it may make that move. But where the spare's own place moves no more than 1.5 Å, it's called a rearrangement, and isn't ranked among the ion's hops. A peroxide's paths were searched without spin, so a lower one on which its two holes part would be missed. A hop's barrier is r²SCAN's highest saddle over the start, with no zero-point energy or correction for images. Where it has several, those within 0.1 eV of that one were tested too, and some lower ones, as where its prefactor is large. So was every saddle at which a peroxide's bond is over 1.6 Å long, or shared with a third O, as the hybrids raise those. Its rate adds the waiting time over any of them that lengthens the wait by a quarter or more in some method. An untested one may still be the slowest. A rate is along that one way, and counts no time in any minimum but the start. A hop's end may fall further. A single hop may be undone, so these aren't the activation energies of diffusion. Climbing-image nudged elastic bands (NEBs) ran towards the likeliest neighbouring minima. A saddle was sought at each hump, and any that converged was relaxed down both sides, until saddles, or NEBs with no hump, joined the two ends, or a few rounds had run. The lowest hops found are given, with each sort of end in turn. Rates are from harmonic transition-state theory with quantum modes and no thermal expansion, times Skodje and Truhlar's tunnelling factor for a parabolic barrier. A prefactor is one saddle's rate divided by exp(−barrier/kT), so it includes the zero-point energy, which the barrier leaves out. Every method's rate has r²SCAN's prefactor, in which any other mode within 15 cm⁻¹ of zero counts as 15. The modes are the whole cell's, at the lower cutoff. Structures and charges are r²SCAN's. A way that was still unjoined after a few rounds of NEBs was dropped, unless those put it under every joined hop, in which case more were run. In, Ga and Zn count as bonded to O, F or N within 2.65, 2.35 and 2.5 Å, and to Cl within 0.35 more. Two anions are bonded within 2.1 Å, or 2.3 with Cl. A metal's count of O leaves out an added O₂. Its bond to O is broken or made if it passes that length by 0.15 Å on both sides.", "film's_making": "The film is modelled by 8 cubic, periodic and stoichiometric cells of 168 atoms, with no surface and no hydrogen of their own. A learned potential cooled each from a melt, at 10 K/ps from 1,900 to 700 K, at no pressure. r²SCAN relaxed the cells to zero pressure, though a cube keeps a shear stress of about 1 GPa, and aged them: it put a vacancy (neutral, and +2) or a proton at each O, or a hydride beside each metal atom, relaxed, undid that and relaxed again, and kept any form that was over 0.04 eV lower with no O–O or metal–metal bond. A wider search can still find lower ones. A sputtered or ALD film isn't made so, and its structure may differ.", "known_errors": "At 14 sites of seven such defects in two compositions, r²SCAN's search was repeated with about twice the starts and paths. Two, of F and Cl in an O's place, found lower starts and hadn't ended. Of the others' 14 lowest barriers, eight stayed within 0.05 eV, and six fell, by 3 to 23%, so a lower hop is often missed. Converged again in cells four times as large, in r²SCAN at the lower cutoff, 13 barriers moved by 0.06 eV (root mean square; 4% of their mean), and one of them by about 20%. Another, which moves 26 atoms, didn't converge there. At the same structures, 94 r²SCAN barriers, none of them O₂'s, differed in VASP by 0.05 eV (root mean square; 4% of their mean), and the oxide ion's by 9%. Against the RPA at the same structures, 131 barriers of F, Cl, N₂ and the oxide ion differed by 8% in r²SCAN, 4% in HSE06, 5% in DD-PBE0 and 14% in HISS (root mean squares, over their mean of 1.3 eV). But 31 of a peroxide were on average 5% under the RPA's in r²SCAN, and 28% over it in HSE06, 33% in DD-PBE0 and 55% in HISS. These defects' prefactors weren't tested, and nor was the harmonic approximation.", "lab_check": "We know of no measured barrier or rate that is surely this defect's, so these values are unchecked.", "cell": {"atoms": "In24 Ga24 Zn24 O96", "side_Å": 12.92, "film's_density_g/cm³": 5.84}, "site": "cell 8, site 114, an O that was chosen at random, apart from its cell's others", "charges": [{"charge": "−2", "start": {"it_is": "an oxide ion", "its_anions": [{"atom": "O", "its_metals_(and_how_many_O_each_has)": "Ga at 1.81 Å (5 O), Ga at 1.93 Å (5 O), In at 2.15 Å (6 O)", "Bader_charge_e": -1.26}]}, "other_charges'_lowest_forms,_with_electrons_at_the_conduction_edge": {"0": {"away_Å": 7.0, "over_this_start,_with_that_move_but_no_barrier_eV": {"r²SCAN": 1.65, "HSE06": 2.0, "DD-PBE0": 2.81, "HISS": 2.78, "HSE06, relaxed": 2.05}}, "−1": {"away_Å": 4.2, "over_this_start,_with_that_move_but_no_barrier_eV": {"r²SCAN": 0.9}}}, "search": "22 relaxations at neighbouring places, 34 NEBs and 37 saddles, some of which may be the same", "hops": [{"hop": "the spare oxide ion moves on", "the_spare's_place_moves,_whichever_O_takes_it,_by_Å": 4.09, "saddles_on_the_way": 2, "film's_change": {"furthest_move": "O by 1.56 Å", "move_over_0.5_Å": "6 O and 2 Ga", "bonds_broken": "2 In–O, 4 Ga–O and 1 Zn–O", "bonds_made": "3 In–O and 2 Ga–O"}, "saddle": {"its_unstable_mode_moves_most": "O", "moving_O's_metals": "Ga at 1.85 Å (5 O), In at 2.03 Å (6 O)", "atoms_within_3.5_Å_of_the_moving_O_xyz": "O 0.00 0.00 0.00; Ga -0.75 -0.63 1.56; In 1.92 -0.50 -0.45; Ga 0.58 2.54 -0.45; O -1.19 2.29 -0.81; O -2.12 -1.63 0.59; O 1.97 1.59 -1.17; O -0.11 0.82 2.67; O 0.47 -2.00 2.10; O 2.61 0.21 1.41; O 1.53 -1.23 -2.54; Ga -1.73 -2.64 -0.84; O 1.90 -2.75 -0.28; Ga 1.69 0.68 2.88", "imaginary_wavenumber_cm⁻¹": 90}, "end": {"it_is": "an oxide ion", "its_anions": [{"atom": "O", "its_metals_(and_how_many_O_each_has)": "Ga at 1.87 Å (5 O), In at 2.13 Å (6 O), In at 2.27 Å (7 O)", "Bader_charge_e": -1.29}]}, "end_over_the_start_eV": {"r²SCAN": 0.05, "HSE06": 0.18, "DD-PBE0": 0.19, "HISS": 0.26}, "barrier_eV": {"r²SCAN": 0.83, "HSE06": 0.84, "DD-PBE0": 0.85, "HISS": 0.86, "HSE06, relaxed": 0.85}, "barrier's_range_across_methods": {"eV": 0.03, "percent_of_their_mean": 4}, "zero-point_change_eV": -0.01, "rates": {"100 °C": {"prefactor_THz": 7.1, "log10_of_the_rate_per_second": {"r²SCAN": 1.7, "HSE06": 1.5, "DD-PBE0": 1.4, "HISS": 1.3, "HSE06, relaxed": 1.4}, "range_in_decades": 0.4}, "250 °C": {"prefactor_THz": 7.5, "log10_of_the_rate_per_second": {"r²SCAN": 4.9, "HSE06": 4.8, "DD-PBE0": 4.7, "HISS": 4.6, "HSE06, relaxed": 4.7}, "range_in_decades": 0.3}, "400 °C": {"prefactor_THz": 7.6, "log10_of_the_rate_per_second": {"r²SCAN": 6.7, "HSE06": 6.6, "DD-PBE0": 6.5, "HISS": 6.5, "HSE06, relaxed": 6.6}, "range_in_decades": 0.2}}, "notes": ["At the end, relaxing in HSE06 led to another structure, with a move of 0.6 Å, so that has no value."]}, {"hop": "the spare oxide ion moves on", "the_spare's_place_moves,_whichever_O_takes_it,_by_Å": 7.09, "saddles_on_the_way": 5, "film's_change": {"furthest_move": "O by 2.58 Å", "move_over_0.5_Å": "5 O, 1 Ga and 2 Zn", "bonds_broken": "3 In–O, 3 Ga–O and 3 Zn–O", "bonds_made": "3 Ga–O and 5 Zn–O"}, "saddle": {"its_unstable_mode_moves_most": "O", "moving_O's_metals": "Zn at 1.86 Å (4 O), Zn at 1.89 Å (4 O), Zn at 2.03 Å (5 O), Zn at 2.50 Å (5 O)", "atoms_within_3.5_Å_of_the_moving_O_xyz": "O 0.00 0.00 0.00; Zn -0.86 0.24 -1.63; Zn 1.73 0.18 0.72; Zn -1.03 -0.01 1.75; Zn 0.81 -2.21 0.84; O 0.88 -0.78 2.23; O -2.04 1.48 0.59; Zn -0.53 2.56 0.56; O -1.20 -1.77 -2.14; O 0.78 0.15 -2.93; O 1.29 -2.73 -1.12; O 2.54 1.92 0.63; O -0.98 -3.14 0.84", "imaginary_wavenumber_cm⁻¹": 123}, "end": {"it_is": "an oxide ion", "its_anions": [{"atom": "O", "its_metals_(and_how_many_O_each_has)": "Ga at 1.90 Å (5 O), Zn at 1.97 Å (4 O), Zn at 2.05 Å (5 O), Zn at 2.27 Å (5 O)", "Bader_charge_e": -1.33}]}, "end_over_the_start_eV": {"r²SCAN": 0.56, "HSE06": 0.59, "DD-PBE0": 0.62, "HISS": 0.76, "HSE06, relaxed": 0.54}, "barrier_eV": {"r²SCAN": 1.18, "HSE06": 1.2, "DD-PBE0": 1.21, "HISS": 1.23, "HSE06, relaxed": 1.19}, "barrier's_range_across_methods": {"eV": 0.04, "percent_of_their_mean": 4}, "zero-point_change_eV": 0.0, "rates": {"100 °C": {"prefactor_THz": 6.2, "log10_of_the_rate_per_second": {"r²SCAN": -3.2, "HSE06": -3.4, "DD-PBE0": -3.5, "HISS": -3.8, "HSE06, relaxed": -3.2}, "range_in_decades": 0.6}, "250 °C": {"prefactor_THz": 6.6, "log10_of_the_rate_per_second": {"r²SCAN": 1.4, "HSE06": 1.3, "DD-PBE0": 1.2, "HISS": 1.0, "HSE06, relaxed": 1.4}, "range_in_decades": 0.4}, "400 °C": {"prefactor_THz": 6.9, "log10_of_the_rate_per_second": {"r²SCAN": 4.0, "HSE06": 3.9, "DD-PBE0": 3.8, "HISS": 3.7, "HSE06, relaxed": 4.0}, "range_in_decades": 0.3}}}], "barriers_of_the_other_hops_that_were_found,_in_r²SCAN_at_the_lower_cutoff_eV": [1.22]}, {"charge": "0", "start": {"it_is": "a peroxide ion", "bonds": ["O–O at 1.475 Å"], "its_anions": [{"atom": "O", "its_metals_(and_how_many_O_each_has)": "Ga at 1.91 Å (4 O), In at 2.13 Å (6 O)", "Bader_charge_e": -0.74}, {"atom": "O", "its_metals_(and_how_many_O_each_has)": "In at 2.19 Å (6 O), In at 2.33 Å (6 O)"}]}, "other_charges'_lowest_forms,_with_electrons_at_the_conduction_edge": {"−1": {"away_Å": 4.2, "over_this_start,_with_that_move_but_no_barrier_eV": {"HSE06, relaxed": -0.7}}, "−2": {"away_Å": 7.0, "over_this_start,_with_that_move_but_no_barrier_eV": {"r²SCAN": -1.65, "HSE06": -2.0, "DD-PBE0": -2.81, "HISS": -2.78, "HSE06, relaxed": -2.05}}}, "search": "36 relaxations at neighbouring places, 16 NEBs and 15 saddles, some of which may be the same", "hops": [{"hop": "the O–O bond passes to another pair of O", "saddles_on_the_way": 2, "film's_change": {"furthest_move": "O by 2.69 Å", "move_over_0.5_Å": "2 O", "bonds_broken": "2 In–O", "bonds_made": "2 In–O"}, "saddle": {"its_unstable_mode_moves_most": "O", "bonds": ["O–O at 1.884 Å", "O–O at 2.018 Å"], "its_anions": [{"atom": "O", "its_metals_(and_how_many_O_each_has)": "Ga at 1.90 Å (4 O), In at 2.21 Å (6 O), In at 2.35 Å (6 O)", "Bader_charge_e": -1.03}, {"atom": "O", "its_metals_(and_how_many_O_each_has)": "In at 2.16 Å (7 O), In at 2.27 Å (6 O), In at 2.31 Å (6 O)"}, {"atom": "O", "its_metals_(and_how_many_O_each_has)": "In at 2.10 Å (6 O), In at 2.19 Å (6 O), In at 2.41 Å (7 O)", "Bader_charge_e": -0.7}], "moving_O's_metals": "In at 2.10 Å (6 O), In at 2.19 Å (6 O), In at 2.41 Å (7 O)", "atoms_within_3.5_Å_of_the_moving_O_xyz": "O 0.00 0.00 0.00; O 1.03 -1.28 0.91; O -0.93 1.41 -1.11; In 0.93 -1.23 -1.43; In -0.36 1.89 1.04; In -2.35 -0.12 -0.54; O -2.03 0.76 1.52; O -1.21 -1.80 -1.65; O 2.71 0.06 -0.97; O 1.62 1.85 1.76; In 1.75 -0.10 2.63; O 0.82 0.02 -3.16", "imaginary_wavenumber_cm⁻¹": 304}, "end": {"it_is": "a peroxide ion", "bonds": ["O–O at 1.476 Å"], "its_anions": [{"atom": "O", "its_metals_(and_how_many_O_each_has)": "In at 2.18 Å (5 O), In at 2.27 Å (6 O)", "Bader_charge_e": -0.7}, {"atom": "O", "its_metals_(and_how_many_O_each_has)": "In at 2.20 Å (6 O), In at 2.28 Å (6 O), Zn at 2.37 Å (5 O)", "Bader_charge_e": -0.73}]}, "end_over_the_start_eV": {"r²SCAN": -0.1, "HSE06": -0.08, "DD-PBE0": -0.08, "HISS": -0.06, "HSE06, relaxed": -0.07}, "barrier_eV": {"r²SCAN": 1.22, "HSE06": 1.66, "HISS": 2.06, "HSE06, relaxed": 1.65}, "barrier's_range_across_methods": {"eV": 0.84, "percent_of_their_mean": 50}, "zero-point_change_eV": -0.05, "rates": {"100 °C": {"prefactor_THz": 22.0, "log10_of_the_rate_per_second": {"r²SCAN": -3.1, "HSE06": -9.0, "DD-PBE0": -10.1, "HISS": -14.4, "HSE06, relaxed": -8.9}, "range_in_decades": 11.3}, "250 °C": {"prefactor_THz": 17.0, "log10_of_the_rate_per_second": {"r²SCAN": 1.5, "HSE06": -2.7, "DD-PBE0": -3.5, "HISS": -6.6, "HSE06, relaxed": -2.6}, "range_in_decades": 8.1}, "400 °C": {"prefactor_THz": 16.0, "log10_of_the_rate_per_second": {"r²SCAN": 4.1, "HSE06": 0.8, "DD-PBE0": 0.2, "HISS": -2.2, "HSE06, relaxed": 0.9}, "range_in_decades": 6.3}}}], "barriers_of_the_other_hops_that_were_found,_in_r²SCAN_at_the_lower_cutoff_eV": [1.27, 1.41, 1.58, 1.77, 1.96, 2.1, 2.44], "notes": ["r²SCAN's search also met a minimum 0.24 eV under the start, with the defect 3.4 Å away and 3 of the atoms moved by over 0.5 Å.", "In r²SCAN, HSE06, DD-PBE0, HISS and relaxed HSE06, another charge's lowest form lies under the top of every hop that was found, so it may sooner change its charge in a film that has free electrons. Doing so in place may take more."]}], "note_on_the_runs": "A run of rough relaxations has up to four, with the time of all and the steps of the longest.", "run_times": ["rough r²SCAN relaxations of a search, in our DFT code, 15 runs (169 atoms): 256 to 1,578 s each on 4 vCPUs (AMD EPYC, Intel Xeon).", "rough r²SCAN bands, with their saddles and descents, in our DFT code, 50 runs (169 atoms): 195 to 7,662 s each on 4 vCPUs (AMD EPYC, Intel Xeon).", "r²SCAN saddle search and single point, in our DFT code, 3 runs (169 atoms): 272 to 641 s each on 8 vCPUs (AMD EPYC, AMD EPYC 9755, Intel Xeon).", "single points in HSE06, DD-PBE0, HISS, with the search for lower states, in our DFT code, 6 runs (169 atoms): 40 to 70 s each on one H100.", "HSE06 saddle search and single point, in our DFT code, 3 runs (169 atoms): 26 to 33 s each on one H100.", "r²SCAN relaxation and single point, in our DFT code, 3 runs (169 atoms): 153 to 404 s each on 8 vCPUs (AMD EPYC, AMD EPYC 9755, Intel Xeon).", "HSE06 relaxation and single point, in our DFT code, 3 runs (169 atoms): 23 to 25 s each on one H100.", "the whole cell's rough r²SCAN force constants, by finite differences, in our DFT code, 5 runs (169 atoms): 181 to 193 s each on one H100."]}